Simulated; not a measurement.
{"material": "Fm-3m Pd(111) on Fd-3m Lu₂Sn₂O₇(110)", "family": "metals on semiconductors and insulators", "design": {"substrate": "Lu2Sn2O7", "film": "Pd", "fit": 1}, "method": "One abrupt interface between two stoichiometric slabs in vacuum, at 0 K, with the film strained to the substrate. Indices are on the axes of each space group's standard setting. Each crystal was relaxed beforehand in r²SCAN+rVV10 in VASP. The learned potential PET-MAD ranked its faces and endings, and with D3 chose the arrangement, and but for magnetic metals and some other magnets set the film's thinning and inner displacements and each slab's far face, which DFT holds as they are. r²SCAN+rVV10 in our DFT code (PAW, 480 eV, dipole correction) relaxed up to 6 Å on each side of the interface, and the same atoms of each slab alone, for up to three pairs of endings. The values are those of the pair with the highest work of separation less the cost of its two cuts, which is the potential's less what the bare slabs gain in DFT. Band edges are those of the unstrained bulk crystals in HSE06, plus any spin–orbit shift from r²SCAN in VASP, lined up by the atoms' potentials in each slab's middle, and followed to the interface along any field there.", "check_against_measurements": {"summary": "The barriers were compared with published measurements on 249 pairs, whatever face was measured and with a pair's two barriers related by its measured gap, and were 0.45 eV off for electrons and 0.53 for holes (root mean square), with the largest misses on wide gaps. Their differences between two substrates under one metal beat predicting none, though for electrons only narrowly without the gaps of over 5 eV, but those between two metals on one substrate didn't: they were 0.44 eV off against 0.38, though 70% of those measured at 0.2 eV or more had the right sign. The works were compared with those of 62 pairs, mostly from liquid drops on ceramics or glass and then raised by 28% (the median by which the solid metals' calculated surface energies exceed their liquids' measured surface tensions), and were 0.76 J/m² too high on average, most of all on nitrides, SiC and diamond, and their differences were worse than predicting none (1.04 against 0.54 J/m²). The dipole is unchecked. Where two metals' barriers were calculated to differ by 0.65 eV or more, the measured difference was typically a third of that, so a ranking of metals is the calculation's, and may not hold in real contacts. The 25 electron barriers that were calculated at 0.6 eV or less, with 1.5 eV or more for holes, were 0.5 eV too low on average. About a fifth of the library was added after this comparison: most of its magnets, ordered alloys and semimetals, every crystal of over 24 atoms, and those with Pr, Nd or a noble gas. Eleven electron barriers with those metals, seven of them Cr's, were then 0.77 eV off, or 0.43 without Cr on BN, which was 2.2 eV too low. Three more were stopped unfinished.", "properties": {"electron barrier": {"bar": "missed, with an error in a change of substrate of 0.63 eV, against a bar of 0.40 and 1.31 for predicting no change", "least_change_taken_as_resolved": "0.65 eV"}, "hole barrier": {"bar": "missed, with an error in a change of substrate of 0.80 eV, against a bar of 0.40 and 1.71 for predicting no change", "least_change_taken_as_resolved": "0.8 eV"}}, "failed": {"a barrier's change between two metals on one substrate": "an error of 0.44 eV, against a bar of 0.40 and 0.38 for predicting no change", "work of separation": "an error in a change of 1.04 J/m², against a bar of 0.45 and 0.54 for predicting no change"}}, "known_limit": "Against measurements of liquid metals on crystals with a gap, this method's works of separation did worse than predicting no change. They are those of ideal, clean faces, and can be many times the measured ones, above all on diamond, SiC and nitrides. Where our DFT code holds a lanthanide's 4f shell in the core, it uses pslibrary's PAW files with an added f projector. That projector was set by agreement with VASP, so a repeat in VASP isn't wholly independent.", "warnings": ["The 4f electrons of Lu are held in the core, as for a trivalent atom, by pslibrary's PAW files with an added f projector that was set by agreement with VASP.", "Nothing tests how far the two crystals would react in time, or whether this interface could be grown. Other faces, endings or oxygen contents can give very different values."], "caution": "Some of these results are doubtful; see the notes after them.", "substrate": {"formula": "Lu2Sn2O7", "space_group": "Fd-3m", "lattice_lengths_A": [10.24, 10.24, 10.24], "face": "(110)", "cells_in_the_ending": 1, "outer_planes_before_relaxing": "LuSnO₂, O₂ at 0.5 Å, Lu₂Sn₂O₆ at 2.0 Å (the cut goes through a plane of Lu₂Sn₂O₄, and leaves it partly filled, with LuSnO₂)", "on_the_relaxed_bare_face": "each element's outermost atom lies at a depth of 0.0 Å for O, 0.1 Å for Sn and 0.3 Å for Lu", "hse06_gap_eV": 4.45, "r2scan_rvv10_gap_without_spin_orbit_coupling_eV": 3.46, "spin_orbit_coupling_included": true, "bare_ionisation_energy_eV": 7.24, "bare_electron_affinity_eV": 2.79}, "film": {"formula": "Pd", "space_group": "Fm-3m", "lattice_lengths_A": [3.897, 3.897, 3.897], "face": "(111)", "cells_in_the_ending": 1, "outer_planes_before_relaxing": "Pd, Pd at 2.3 Å", "note": "The lattice lengths are the unstrained crystal's, and the bare levels the strained film's.", "bare_work_function_eV": 5.28}, "fit": "11 cells of Pd(111) on 1 of Lu₂Sn₂O₇(110), with [2-31] along [1-10], in 74.1 Å² and 176 atoms; the film is strained by +4.5% and −2.0% in the plane and −0.9% along its normal", "values": {"electron_barrier_eV": 1.68, "hole_barrier_eV": 2.77, "work_of_separation_J_per_m2": 1.17, "shortest_distance_across_A": 2.08, "interface_dipole_eV": 0.81}, "standard_errors": {}, "definitions": {"electron_barrier_eV": "The substrate's conduction edge less the Fermi level.", "hole_barrier_eV": "The Fermi level less the substrate's valence edge.", "work_of_separation_J_per_m2": "The energy to part the interface into two relaxed slabs, with the film still strained.", "shortest_distance_across_A": "The shortest distance between an atom of the substrate and one of the film.", "interface_dipole_eV": "How far joining raises the film's levels against the substrate's, from where a common vacuum level puts them."}, "search": ["the learned potential PET-MAD, with D3's dispersion, relaxed 32 placings, and has a work of separation of 1.21 J/m² for this one", "Lu₂Sn₂O₇ ends, before relaxing and in one cell of its face, in LuSnO₂, O₂ at 0.5 Å, Lu₂Sn₂O₆ at 2.0 Å (the cut goes through a plane of Lu₂Sn₂O₄, and leaves it partly filled, with LuSnO₂)"], "other_endings": [], "bonding": "shortest distance across 2.08 Å (Pd–O, the film's atom first); contacts within 1.17 times their covalent radii and 0.7 Å of both atoms' shortest: Pd–O 4.0 per nm² at 2.08–2.37 Å, Pd–Sn 1.3 per nm² at 2.46 Å, Pd–Lu 1.3 per nm² at 2.71 Å", "structure": {"cell_A": [[7.241, 0.0, 0.0], [0.0, 10.24, 0.0], [0.0, 0.0, 44.8]], "symbols": "O O Lu Sn O O Lu Lu Sn Sn O O O O O O O O O O Lu Lu Sn Sn O O O O Lu Lu Sn Sn O O O O O O O O O O Lu Lu Sn Sn O O O O Lu Lu Sn Sn O O O O O O O O O O Lu Lu Sn Sn O O O O Lu Lu Sn Sn O O O O O O O O O O Lu Lu Sn Sn O O O O Lu Lu Sn Sn O O O O O O O O Lu Sn O O Pd Pd Pd Pd Pd Pd Pd Pd Pd Pd Pd Pd Pd Pd Pd Pd Pd Pd Pd Pd Pd Pd Pd Pd Pd Pd Pd Pd Pd Pd Pd Pd Pd Pd Pd Pd Pd Pd Pd Pd Pd Pd Pd Pd Pd Pd Pd Pd Pd Pd Pd Pd Pd Pd Pd Pd Pd Pd Pd Pd Pd Pd Pd Pd Pd Pd", "substrate_atoms": 110, "positions_from_the_learned_potential_A": [[5.52, 7.59, 6.67], [1.72, 7.59, 6.67], [3.62, 8.93, 6.98], [7.24, 8.69, 6.87], [1.47, 10.15, 7.01], [5.76, 10.15, 7.01], [1.82, 6.45, 8.68], [5.42, 6.45, 8.68], [1.73, 1.21, 8.53], [5.51, 1.21, 8.53], [3.62, 7.94, 8.77], [7.24, 5.31, 8.73], [7.24, 2.2, 8.46], [3.62, 0.84, 8.02], [7.24, 8.06, 8.74], [3.62, 5.1, 8.52], [1.66, 0.01, 10.16], [2.06, 2.61, 9.98], [5.17, 2.61, 9.98], [5.58, 0.01, 10.16], [7.24, 3.9, 10.29], [3.62, 8.85, 10.67], [0.0, 9.01, 10.48], [3.62, 3.92, 10.21], [5.68, 7.73, 10.79], [5.18, 5.11, 10.72], [2.05, 5.11, 10.72], [1.56, 7.73, 10.79], [5.41, 1.36, 12.24], [1.83, 1.36, 12.23], [5.45, 6.37, 12.28], [1.79, 6.37, 12.28], [7.24, 2.58, 12.21], [3.62, 0.04, 12.31], [3.62, 7.31, 12.31], [7.24, 5.46, 12.29], [3.62, 2.96, 12.17], [0.0, 9.95, 12.25], [5.19, 5.12, 13.84], [5.67, 7.68, 13.84], [1.57, 7.68, 13.84], [2.05, 5.12, 13.84], [3.62, 8.96, 14.08], [0.0, 3.84, 14.08], [3.62, 3.84, 14.08], [0.0, 8.96, 14.08], [2.05, 2.56, 14.32], [1.57, 0.0, 14.32], [5.67, 10.24, 14.32], [5.19, 2.56, 14.32], [1.81, 6.4, 15.89], [5.43, 6.4, 15.89], [1.81, 1.28, 15.89], [5.43, 1.28, 15.89], [3.62, 7.68, 15.89], [0.0, 5.12, 15.89], [0.0, 2.22, 15.89], [3.62, 0.34, 15.89], [0.0, 8.02, 15.89], [3.62, 4.78, 15.89], [1.57, 0.0, 17.46], [2.05, 2.56, 17.46], [5.19, 2.56, 17.46], [5.67, 0.0, 17.46], [0.0, 3.84, 17.7], [3.62, 8.96, 17.7], [0.0, 8.96, 17.7], [3.62, 3.84, 17.7], [5.67, 7.68, 17.94], [5.19, 5.12, 17.94], [2.05, 5.12, 17.94], [1.57, 7.68, 17.94], [5.42, 1.34, 19.52], [1.82, 1.35, 19.52], [5.45, 6.38, 19.49], [1.79, 6.38, 19.49], [7.24, 2.57, 19.55], [3.61, 0.04, 19.46], [3.62, 7.31, 19.47], [0.0, 5.45, 19.5], [3.62, 2.95, 19.6], [0.01, 9.93, 19.54], [5.17, 5.1, 21.03], [5.7, 7.71, 21.0], [1.54, 7.71, 21.01], [2.07, 5.1, 21.04], [3.62, 8.84, 21.1], [0.0, 3.92, 21.43], [3.62, 3.88, 21.53], [0.0, 9.0, 21.34], [2.03, 2.6, 21.77], [1.66, 0.0, 21.66], [5.57, 0.0, 21.62], [5.21, 2.61, 21.77], [1.84, 6.4, 23.05], [5.39, 6.4, 23.03], [1.73, 1.25, 23.25], [5.51, 1.24, 23.23], [3.62, 7.89, 22.96], [7.24, 5.28, 23.02], [7.24, 2.22, 23.43], [3.62, 0.95, 23.79], [7.24, 8.04, 23.12], [3.62, 5.03, 23.25], [1.5, 10.09, 24.72], [5.76, 10.09, 24.67], [3.62, 9.0, 24.75], [7.23, 8.65, 24.99], [5.38, 7.39, 25.03], [1.83, 7.47, 25.04], [4.54, 3.35, 38.13], [5.54, 2.14, 35.91], [6.56, 0.91, 33.72], [4.27, 3.42, 31.48], [5.29, 2.2, 29.25], [3.68, 1.92, 27.0], [6.51, 5.21, 38.13], [0.28, 4.0, 35.91], [1.29, 2.77, 33.72], [6.25, 5.24, 31.52], [0.03, 4.03, 29.27], [5.67, 3.73, 26.98], [1.9, 4.28, 38.13], [2.91, 3.07, 35.91], [3.92, 1.84, 33.72], [1.64, 4.33, 31.5], [2.67, 3.14, 29.25], [1.05, 2.82, 27.0], [5.85, 8.01, 38.13], [6.86, 6.79, 35.91], [0.63, 5.57, 33.72], [5.61, 8.05, 31.54], [6.63, 6.77, 29.38], [5.07, 6.56, 26.92], [1.24, 7.08, 38.13], [2.25, 5.86, 35.91], [3.27, 4.64, 33.72], [1.02, 7.12, 31.53], [2.02, 5.88, 29.28], [0.4, 5.57, 27.06], [3.88, 6.15, 38.13], [4.88, 4.93, 35.91], [5.9, 3.71, 33.72], [3.64, 6.17, 31.49], [4.66, 5.0, 29.18], [3.04, 4.67, 26.97], [5.19, 0.56, 38.13], [6.2, 9.58, 35.91], [7.22, 8.36, 33.72], [4.91, 0.67, 31.55], [5.93, 9.69, 29.46], [4.35, 9.37, 27.31], [0.59, 9.87, 38.13], [1.59, 8.65, 35.91], [2.61, 7.43, 33.72], [0.35, 9.94, 31.53], [1.43, 8.71, 29.38], [6.97, 8.43, 27.42], [3.22, 8.94, 38.13], [4.23, 7.72, 35.91], [5.24, 6.5, 33.72], [3.0, 9.0, 31.52], [4.0, 7.7, 29.31], [2.37, 7.42, 27.06], [7.17, 2.42, 38.13], [0.94, 1.21, 35.91], [1.95, 10.22, 33.72], [6.9, 2.48, 31.49], [0.67, 1.26, 29.26], [6.28, 0.96, 27.01], [2.56, 1.49, 38.13], [3.57, 0.28, 35.91], [4.58, 9.29, 33.72], [2.28, 1.58, 31.51], [3.28, 0.4, 29.34], [1.7, 0.08, 27.02]], "relaxed_positions_A": [[5.52, 7.59, 6.67], [1.72, 7.59, 6.67], [3.62, 8.93, 6.98], [7.24, 8.69, 6.87], [1.47, 10.15, 7.01], [5.76, 10.15, 7.01], [1.82, 6.45, 8.68], [5.42, 6.45, 8.68], [1.73, 1.21, 8.53], [5.51, 1.21, 8.53], [3.62, 7.94, 8.77], [7.24, 5.31, 8.73], [7.24, 2.2, 8.46], [3.62, 0.84, 8.02], [7.24, 8.06, 8.74], [3.62, 5.1, 8.52], [1.66, 0.01, 10.16], [2.06, 2.61, 9.98], [5.17, 2.61, 9.98], [5.58, 0.01, 10.16], [7.24, 3.9, 10.29], [3.62, 8.85, 10.67], [0.0, 9.01, 10.48], [3.62, 3.92, 10.21], [5.68, 7.73, 10.79], [5.18, 5.11, 10.72], [2.05, 5.11, 10.72], [1.56, 7.73, 10.79], [5.41, 1.36, 12.24], [1.83, 1.36, 12.23], [5.45, 6.37, 12.28], [1.79, 6.37, 12.28], [7.24, 2.58, 12.21], [3.62, 0.04, 12.31], [3.62, 7.31, 12.31], [7.24, 5.46, 12.29], [3.62, 2.96, 12.17], [0.0, 9.95, 12.25], [5.19, 5.12, 13.84], [5.67, 7.68, 13.84], [1.57, 7.68, 13.84], [2.05, 5.12, 13.84], [3.62, 8.96, 14.08], [0.0, 3.84, 14.08], [3.62, 3.84, 14.08], [0.0, 8.96, 14.08], [2.05, 2.56, 14.32], [1.57, 0.0, 14.32], [5.67, 10.24, 14.32], [5.19, 2.56, 14.32], [1.81, 6.4, 15.89], [5.43, 6.4, 15.89], [1.81, 1.28, 15.89], [5.43, 1.28, 15.89], [3.62, 7.68, 15.89], [0.0, 5.12, 15.89], [0.0, 2.22, 15.89], [3.62, 0.34, 15.89], [0.0, 8.02, 15.89], [3.62, 4.78, 15.89], [1.57, 0.0, 17.46], [2.05, 2.56, 17.46], [5.19, 2.56, 17.46], [5.67, 0.0, 17.46], [0.0, 3.84, 17.7], [3.62, 8.96, 17.7], [0.0, 8.96, 17.7], [3.62, 3.84, 17.7], [5.67, 7.68, 17.94], [5.19, 5.12, 17.94], [2.05, 5.12, 17.94], [1.57, 7.68, 17.94], [5.41, 1.34, 19.5], [1.82, 1.34, 19.5], [5.45, 6.38, 19.48], [1.79, 6.38, 19.48], [7.24, 2.57, 19.52], [3.62, 0.05, 19.42], [3.62, 7.33, 19.46], [0.0, 5.44, 19.47], [3.62, 2.92, 19.59], [0.01, 9.95, 19.53], [5.18, 5.1, 21.02], [5.7, 7.71, 20.99], [1.55, 7.71, 20.99], [2.06, 5.1, 21.02], [3.62, 8.85, 21.06], [0.0, 3.9, 21.41], [3.62, 3.89, 21.5], [0.0, 9.0, 21.32], [2.03, 2.62, 21.72], [1.68, 0.0, 21.6], [5.56, 0.0, 21.56], [5.22, 2.62, 21.72], [1.85, 6.42, 23.0], [5.4, 6.41, 22.99], [1.74, 1.25, 23.19], [5.51, 1.23, 23.17], [3.63, 7.89, 22.89], [7.25, 5.32, 22.93], [7.24, 2.2, 23.31], [3.63, 0.91, 23.71], [7.24, 8.03, 23.09], [3.62, 5.07, 23.19], [1.52, 10.08, 24.64], [5.74, 10.06, 24.58], [3.63, 8.99, 24.68], [7.24, 8.66, 24.96], [5.34, 7.39, 24.97], [1.89, 7.47, 24.96], [4.51, 3.36, 38.09], [5.52, 2.14, 35.87], [6.53, 0.92, 33.68], [4.26, 3.43, 31.44], [5.28, 2.2, 29.25], [3.64, 1.95, 27.01], [6.49, 5.22, 38.09], [0.25, 4.0, 35.87], [1.27, 2.78, 33.68], [6.23, 5.25, 31.48], [0.01, 4.04, 29.27], [5.65, 3.74, 27.0], [1.88, 4.29, 38.09], [2.89, 3.07, 35.87], [3.9, 1.85, 33.68], [1.62, 4.35, 31.47], [2.65, 3.16, 29.24], [1.01, 2.84, 27.02], [5.83, 8.01, 38.09], [6.84, 6.8, 35.87], [0.61, 5.57, 33.68], [5.59, 8.06, 31.5], [6.61, 6.78, 29.35], [5.03, 6.6, 26.86], [1.22, 7.08, 38.09], [2.23, 5.87, 35.87], [3.24, 4.64, 33.68], [1.0, 7.13, 31.5], [1.98, 5.9, 29.25], [0.34, 5.59, 27.04], [3.85, 6.15, 38.09], [4.86, 4.93, 35.87], [5.88, 3.71, 33.68], [3.62, 6.19, 31.44], [4.62, 5.01, 29.14], [2.99, 4.69, 26.96], [5.17, 0.57, 38.09], [6.18, 9.59, 35.87], [7.19, 8.37, 33.68], [4.91, 0.67, 31.52], [5.93, 9.7, 29.42], [4.32, 9.38, 27.27], [0.56, 9.87, 38.09], [1.57, 8.66, 35.87], [2.59, 7.43, 33.68], [0.35, 9.94, 31.51], [1.44, 8.71, 29.34], [6.97, 8.44, 27.4], [3.2, 8.94, 38.09], [4.2, 7.73, 35.87], [5.22, 6.5, 33.68], [2.99, 9.01, 31.49], [4.0, 7.71, 29.26], [2.34, 7.42, 27.0], [7.15, 2.43, 38.09], [0.91, 1.21, 35.87], [1.93, 10.23, 33.68], [6.9, 2.48, 31.47], [0.67, 1.26, 29.25], [6.24, 0.98, 27.01], [2.54, 1.5, 38.09], [3.55, 0.28, 35.87], [4.56, 9.3, 33.68], [2.28, 1.59, 31.48], [3.28, 0.41, 29.31], [1.67, 0.09, 27.0]], "largest_force_eV_per_A": 0.016}, "notes_on_the_results": {"warnings": ["Lu₂Sn₂O₇'s bare levels, and so the dipole, are those of its partly filled plane, and may be far from a real surface's. So may the line-up, where the crystals hardly bond."]}, "run_times": ["structure search with the learned potential PET-MAD and D3 (176 atoms): 441 s on 16 vCPUs (Intel Xeon).", "r²SCAN+rVV10 potentials and edges of a bulk crystal in our DFT code (22 atoms): 13 s on 16 vCPUs (Intel Xeon).", "HSE06 band edges of a bulk crystal in our DFT code (22 atoms): 126 s on 60 vCPUs (AMD EPYC).", "r²SCAN+rVV10 relaxation of a slab in our DFT code, 3 runs (110 to 176 atoms): 241 to 5,470 s each on 16 vCPUs (AMD EPYC, Intel Xeon).", "r²SCAN+rVV10 single point of a slab in our DFT code (176 atoms): 2,498 s on 60 vCPUs (Intel Xeon).", "r²SCAN+rVV10 single point of a slab in our DFT code (110 atoms): 437 s on 16 vCPUs (AMD EPYC).", "r²SCAN+rVV10 relaxation of a slab in our DFT code (66 atoms): 58 s on 16 vCPUs (Intel Xeon).", "r²SCAN+rVV10 single point of a slab in our DFT code (66 atoms): 146 s on 16 vCPUs (AMD EPYC)."]}